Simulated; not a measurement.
{"formula": "Mg2As2O5", "space_group": "P-1", "property": "Bader charges", "method": {"name": "r²SCAN, with Bader's analysis of the density", "program": "our DFT code", "known_error": "In our tests on over 100 crystals, our DFT code's and VASP's mean charges of an element differed by 0.01 e in the median, and by about 0.3 e at most, in perchlorates, where our DFT code's match a calculation with all the electrons."}, "notes": ["Sites are numbered by element in the order of the structure's list, and are given only where an element's atoms differ by 0.05 e or more.", "A Bader charge is not an oxidation state: in a salt it's usually smaller, and in an alloy it also counts how the atoms share the space.", "Our own script averages the atoms' charges, and gives any maximum of the density on a bond between two like atoms of a non-metal or metalloid to those atoms.", "The remaining notes are on the crystal's structure and ground state.", "The gap in r²SCAN is typically 20 to 30% too narrow, by our tests."], "structure": {"cell": {"a": 6.22, "b": 9.055, "c": 9.217, "alpha": 68.06, "beta": 82.18, "gamma": 79.68}, "sites": [["Mg", "2i", 0.1, 0.4102, 0.1546], ["Mg", "2i", 0.1692, 0.7469, 0.5324], ["Mg", "2i", 0.3433, 0.0923, 0.3711], ["Mg", "2i", 0.3945, 0.6041, 0.8504], ["As", "2i", 0.1149, 0.9637, 0.7506], ["As", "2i", 0.2346, 0.7232, 0.1677], ["As", "2i", 0.2773, 0.2163, 0.9833], ["As", "2i", 0.2914, 0.3879, 0.4892], ["O", "2i", 0.1185, 0.7569, 0.772], ["O", "2i", 0.1199, 0.9576, 0.3616], ["O", "2i", 0.1278, 0.3216, 0.3892], ["O", "2i", 0.1735, 0.4271, 0.9109], ["O", "2i", 0.2283, 0.6096, 0.3799], ["O", "2i", 0.3265, 0.5641, 0.0969], ["O", "2i", 0.334, 0.0047, 0.6049], ["O", "2i", 0.3856, 0.2364, 0.1448], ["O", "2i", 0.4632, 0.6546, 0.6127], ["O", "2i", 0.4879, 0.7955, 0.1491]], "relaxed_in": "r²SCAN", "starting_structure": "a guess, made by putting other elements into another crystal's structure, and relaxing or resizing it with learned potentials"}, "values": {"mean_charges_e": {"Mg": 1.76, "As": 1.77, "O": -1.41}, "charges_of_unlike_sites_e": {"O1": -1.47, "O2": -1.44, "O3": -1.46, "O4": -1.46, "O5": -1.3, "O6": -1.45, "O7": -1.43, "O8": -1.46, "O9": -1.43, "O10": -1.23}, "mean_basin_volumes_Å3": {"Mg": 4.9, "As": 16.9, "O": 14.9}}, "ground_state": {"method": "r²SCAN", "program": "our DFT code", "energy_above_hull_meV_per_atom": 0, "magnetic_order": "none"}, "run_times": {"this_property": ["Our DFT code, r²SCAN single point with Bader charges (36 atoms, 80 k-points): 27 s on 16 vCPUs (AMD EPYC)."]}}